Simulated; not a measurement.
{"formula": "Ba2Cu12Zn5", "space_group": "R-3m", "property": "Bader charges", "method": {"name": "r²SCAN, with Bader's analysis of the density", "program": "our DFT code", "known_error": "In our tests on over 100 crystals, our DFT code's and VASP's mean charges of an element differed by 0.01 e in the median, and by about 0.3 e at most, in perchlorates, where our DFT code's match a calculation with all the electrons."}, "notes": ["Sites are numbered by element in the order of the structure's list, and are given only where an element's atoms differ by 0.05 e or more.", "A Bader charge is not an oxidation state: in a salt it's usually smaller, and in an alloy it also counts how the atoms share the space.", "Our own script averages the atoms' charges, and gives any maximum of the density on a bond between two like atoms of a non-metal or metalloid to those atoms.", "Electrons between the atoms, as in an electride, count as an atom's unless the density has a maximum there."], "values": {"mean_charges_e": {"Ba": 1.17, "Cu": -0.22, "Zn": 0.07}, "charges_of_unlike_sites_e": {"Zn1": 0.11, "Zn2": 0.04}, "mean_basin_volumes_Å3": {"Ba": 23.4, "Cu": 15.0, "Zn": 13.5}}, "structure": {"cell": {"a": 8.94, "c": 12.733}, "sites": [["Ba", "6c", 0, 0, 0.3585], ["Cu", "18f", 0.2834, 0, 0], ["Cu", "18h", 0.1569, 0.8431, 0.1753], ["Zn", "6c", 0, 0, 0.0977], ["Zn", "9d", 0.5, 0, 0.5]], "relaxed_in": "r²SCAN", "starting_structure": "a guess, made by putting other elements into a known structure and scaling its cell"}, "ground_state": {"method": "r²SCAN", "program": "our DFT code", "energy_above_hull_meV_per_atom": 98, "magnetic_order": "none"}, "run_times": {"this_property": ["Our DFT code, r²SCAN single point with Bader charges (19 atoms, 400 k-points): 30 s on 16 vCPUs (Intel Xeon)."]}}